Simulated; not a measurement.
{"material": "I4/mmm Rb₂HgO₂(101) on Cmc2₁ K₂Se₃(110)", "family": "junctions of semiconductors and insulators", "design": {"substrate": "K2Se3", "film": "Rb2HgO2", "fit": 1}, "method": "One abrupt interface between two stoichiometric slabs in vacuum, at 0 K, with the film strained to the substrate. Each crystal was relaxed beforehand in r²SCAN+rVV10 in VASP. The learned potential PET-MAD ranked its faces and endings, and with D3 chose the arrangement, and but for a ferromagnet set the film's thinning and inner displacements and each slab's far face, which DFT holds as they are. r²SCAN+rVV10 in our DFT code (PAW, 480 eV, dipole correction) relaxed up to 6 Å on each side of the interface, and the same atoms of each slab alone, for up to three pairs of endings. The values are those of the pair with the highest work of separation less what its two cuts cost in the potential. Band edges are those of the unstrained bulk crystals in HSE06, plus any spin–orbit shift from r²SCAN in VASP, lined up by the atoms' potentials in each slab's middle, and followed to the interface along any field there.", "check_against_measurements": {"summary": "The valence offsets were compared with published measurements on 103 pairs, whatever face was measured, and the conduction offsets on 40, many of them derived from measured gaps. They were 0.91 and 0.93 eV off (root mean square). Half of the valence offsets were within 0.38 eV, but 19 missed by over 1 eV, and the worst by 3.9 eV. Sorted afterwards, those with a face that is said to be made neutral by a partly filled plane, or with a warning of a field, did no better than predicting no change, and those with a gap of over 6 eV were about 1.2 eV off. The work and the dipole are unchecked. About a fifth of the library was added after this comparison: most of its magnets, ordered alloys and semimetals, every crystal of over 24 atoms, and those with Pr, Nd or a noble gas.", "properties": {"valence offset": {"bar": "missed, with a mean error in a change of 0.92 eV, against a bar of 0.35 and 1.76 for predicting no change", "least_change_taken_as_resolved": "0.95 eV"}, "conduction offset": {"bar": "missed, with a mean error in a change of 0.70 eV, against a bar of 0.35 and 1.42 for predicting no change", "least_change_taken_as_resolved": "0.95 eV"}}}, "known_limit": "Our DFT code often warns that a k-mesh, which is shifted off Γ, lacks the crystal's symmetry. For 107 bulk crystals with that warning, the HSE06 gaps were within 0.1 eV of VASP's. Its effect on the slabs is untested.", "warnings": ["Nothing tests whether the two crystals would react, or whether this interface could be grown. Other faces, endings or oxygen contents can give very different values."], "substrate": {"formula": "K2Se3", "space_group": "Cmc2_1", "lattice_lengths_A": [7.626, 10.361, 7.578], "face": "(110)", "cells_in_the_ending": 1, "outer_planes_before_relaxing": "KSe, Se at 1.3 Å, KSe at 2.0 Å", "hse06_gap_eV": 1.48, "spin_orbit_coupling_included": true, "bare_ionisation_energy_eV": 4.69, "bare_electron_affinity_eV": 3.2}, "film": {"formula": "Rb2HgO2", "space_group": "I4/mmm", "lattice_lengths_A": [4.087, 4.087, 14.263], "face": "(101)", "cells_in_the_ending": 1, "outer_planes_before_relaxing": "Rb, O at 0.8 Å, Hg at 1.3 Å, O at 1.9 Å", "hse06_gap_eV": 3.39, "spin_orbit_coupling_included": true, "bare_ionisation_energy_eV": 4.15, "bare_electron_affinity_eV": 0.75}, "fit": "3 cells of Rb₂HgO₂(101) on 2 of K₂Se₃(110), with [13-1] along [1-1-2], in 97.5 Å² and 155 atoms; the film is strained by +4.9% and +2.2% in the plane and −3.1% along its normal", "values": {"valence_offset_eV": -0.42, "conduction_offset_eV": 1.49, "work_of_separation_J_per_m2": 0.46, "shortest_distance_across_A": 2.63, "interface_dipole_eV": -0.96, "alignment": "straddling (type I), with the lower conduction edge in K₂Se₃ and the higher valence edge in K₂Se₃"}, "standard_errors": {}, "definitions": {"valence_offset_eV": "The film's valence edge less the substrate's.", "conduction_offset_eV": "The film's conduction edge less the substrate's.", "work_of_separation_J_per_m2": "The energy to part the interface into two relaxed slabs, with the film still strained.", "shortest_distance_across_A": "The shortest distance between an atom of the substrate and one of the film.", "interface_dipole_eV": "How far joining raises the film's levels against the substrate's, from where a common vacuum level puts them."}, "search": ["the learned potential PET-MAD, with D3's dispersion, relaxed 32 placings, and has a work of separation of 0.48 J/m² for this one", "K₂Se₃ ends, before relaxing and in one cell of its face, in KSe, Se at 1.3 Å, KSe at 2.0 Å", "Rb₂HgO₂ ends, before relaxing and in one cell of its face, in Rb, O at 0.8 Å, Hg at 1.3 Å, O at 1.9 Å"], "other_endings": [], "bonding": "shortest distance across 2.63 Å (O–K, the film's atom first); contacts within 1.17 times their covalent radii and 0.7 Å of both atoms' shortest: O–K 3.1 per nm² at 2.63–2.75 Å, Hg–K 2.1 per nm² at 3.24–3.33 Å, Rb–Se 6.2 per nm² at 3.49–3.94 Å", "structure": {"cell_A": [[6.432, 7.578, 0.0], [-6.432, 7.578, 0.0], [0.0, 0.0, 56.0]], "symbols": "K Se Se K Se Se K Se Se K K Se Se K Se Se K Se Se K K Se Se K Se Se K Se Se K K Se Se K Se Se K Se Se K K Se Se K Se Se K Se Se K K Se Se K Se Se K Se Se K K Se Se K Se Se K Se Se K K Se Se K Se Se K Se Se K Rb O Hg O Rb Rb O Hg O Rb Rb O Hg O Rb Rb O Hg O Rb Rb O Hg O Rb Rb O Hg O Rb Rb O Hg O Rb Rb O Hg O Rb Rb O Hg O Rb Rb O Hg O Rb Rb O Hg O Rb Rb O Hg O Rb Rb O Hg O Rb Rb O Hg O Rb Rb O Hg O Rb", "substrate_atoms": 80, "positions_from_the_learned_potential_A": [[5.59, 7.69, 6.84], [-4.03, 8.3, 6.6], [1.26, 2.32, 7.91], [2.05, 5.76, 8.73], [-1.11, 12.48, 8.69], [0.54, 1.14, 9.85], [-2.64, 9.64, 9.87], [4.73, 6.29, 10.55], [3.18, 4.92, 11.77], [0.0, 3.77, 11.85], [1.39, 7.56, 12.87], [-1.78, 8.71, 12.95], [-3.32, 10.12, 14.14], [4.04, 5.9, 14.82], [0.87, 4.92, 14.91], [-4.0, 8.71, 15.96], [-0.74, 9.69, 16.04], [0.19, 6.33, 16.72], [-1.34, 12.5, 17.91], [1.92, 3.77, 17.99], [3.3, 7.56, 19.01], [0.13, 1.13, 19.09], [-1.41, 10.12, 20.28], [-0.48, 13.48, 20.96], [2.78, 4.92, 21.05], [-2.09, 8.71, 22.1], [1.18, 2.11, 22.18], [2.1, 6.33, 22.87], [0.57, 4.92, 24.05], [-2.6, 11.35, 24.13], [5.22, 7.58, 25.12], [-4.45, 8.75, 25.26], [0.44, 2.54, 26.5], [1.39, 5.87, 27.13], [-1.71, 12.54, 27.06], [-0.18, 8.66, 28.29], [-3.33, 9.69, 28.24], [4.01, 6.35, 28.86], [2.64, 4.91, 30.18], [-0.68, 11.35, 30.06], [-0.84, 7.69, 6.84], [2.4, 8.3, 6.6], [1.26, 9.9, 7.91], [-4.38, 5.76, 8.73], [-1.11, 4.9, 8.69], [0.54, 8.72, 9.85], [3.79, 9.64, 9.87], [-1.7, 6.29, 10.55], [-3.26, 4.92, 11.77], [0.0, 11.35, 11.85], [-5.04, 7.56, 12.87], [4.65, 8.71, 12.95], [3.11, 10.12, 14.14], [-2.39, 5.9, 14.82], [0.87, 12.5, 14.91], [2.43, 8.71, 15.96], [-0.74, 2.11, 16.04], [0.19, 13.91, 16.72], [-1.34, 4.92, 17.91], [1.92, 11.35, 17.99], [-3.13, 7.56, 19.01], [0.13, 8.71, 19.09], [-1.41, 2.54, 20.28], [-0.48, 5.9, 20.96], [-3.65, 4.92, 21.05], [4.35, 8.71, 22.1], [1.18, 9.69, 22.18], [-4.33, 6.33, 22.87], [0.57, 12.5, 24.05], [-2.6, 3.77, 24.13], [-1.24, 7.56, 25.14], [2.01, 8.72, 25.25], [0.47, 10.09, 26.46], [-4.98, 5.91, 27.12], [-1.75, 4.94, 27.23], [-0.13, 1.11, 28.35], [3.11, 9.72, 28.31], [-2.43, 6.14, 29.17], [2.31, 12.41, 30.18], [-0.4, 3.5, 30.69], [-0.29, 11.97, 49.4], [4.0, 9.42, 48.61], [4.0, 7.49, 48.31], [4.0, 5.54, 47.92], [-0.29, 2.8, 47.0], [-0.29, 13.43, 45.73], [-2.44, 3.15, 45.06], [4.0, 8.84, 44.47], [4.0, 7.01, 43.77], [-0.29, 4.18, 43.27], [-0.29, 14.65, 41.87], [-2.44, 4.24, 41.37], [4.0, 9.99, 40.67], [4.0, 8.16, 39.96], [3.99, 5.33, 39.46], [-0.29, 0.64, 38.06], [-0.29, 12.97, 37.56], [-2.43, 3.56, 36.86], [3.97, 9.26, 36.27], [3.97, 6.5, 35.68], [-0.28, 1.87, 34.39], [-0.27, 14.29, 33.62], [-2.38, 4.8, 33.06], [-2.2, 2.86, 32.63], [3.99, 7.71, 32.06], [-2.43, 4.39, 49.4], [-4.58, 9.42, 48.61], [-4.58, 7.49, 48.31], [-4.57, 5.54, 47.92], [-2.44, 10.38, 47.0], [-2.43, 5.85, 45.73], [1.85, 3.15, 45.06], [-4.58, 8.84, 44.47], [-4.57, 7.01, 43.77], [-2.44, 11.76, 43.27], [-2.43, 7.07, 41.87], [1.85, 4.24, 41.37], [1.85, 2.41, 40.67], [-4.57, 8.16, 39.96], [1.85, 12.91, 39.46], [-2.43, 8.22, 38.06], [-2.44, 5.39, 37.56], [1.85, 3.56, 36.86], [-4.53, 9.26, 36.26], [-4.54, 6.52, 35.62], [-2.47, 9.53, 34.19], [-2.44, 6.76, 33.48], [1.74, 4.81, 33.17], [1.58, 2.93, 32.57], [-4.64, 7.79, 31.88], [1.86, 4.39, 49.4], [-0.29, 9.42, 48.61], [-0.29, 7.49, 48.31], [-0.28, 5.54, 47.92], [1.85, 10.38, 47.0], [1.85, 5.85, 45.73], [-0.3, 10.73, 45.06], [-0.29, 8.84, 44.47], [-0.28, 7.01, 43.77], [1.85, 11.76, 43.27], [1.86, 7.07, 41.87], [-0.29, 11.82, 41.37], [-0.29, 9.99, 40.67], [-0.28, 8.16, 39.96], [-0.29, 5.33, 39.46], [1.86, 8.22, 38.06], [1.85, 5.39, 37.56], [-0.29, 11.14, 36.86], [-0.3, 9.28, 36.21], [-0.32, 6.55, 35.62], [1.88, 9.56, 34.25], [1.84, 6.74, 33.68], [-0.26, 12.37, 33.13], [-0.3, 10.48, 32.54], [-0.19, 7.74, 31.85]], "relaxed_positions_A": [[5.59, 7.69, 6.84], [-4.03, 8.3, 6.6], [1.26, 2.32, 7.91], [2.05, 5.76, 8.73], [-1.11, 12.48, 8.69], [0.54, 1.14, 9.85], [-2.64, 9.64, 9.87], [4.73, 6.29, 10.55], [3.18, 4.92, 11.77], [0.0, 3.77, 11.85], [1.39, 7.56, 12.87], [-1.78, 8.71, 12.95], [-3.32, 10.12, 14.14], [4.04, 5.9, 14.82], [0.87, 4.92, 14.91], [-4.0, 8.71, 15.96], [-0.74, 9.69, 16.04], [0.19, 6.33, 16.72], [-1.34, 12.5, 17.91], [1.92, 3.77, 17.99], [3.3, 7.56, 19.01], [0.13, 1.13, 19.09], [-1.41, 10.12, 20.28], [-0.48, 13.48, 20.96], [2.78, 4.92, 21.05], [-2.09, 8.71, 22.1], [1.18, 2.11, 22.18], [2.1, 6.33, 22.87], [0.57, 4.92, 24.05], [-2.6, 11.35, 24.13], [5.23, 7.59, 25.15], [-4.43, 8.74, 25.27], [0.47, 2.56, 26.5], [1.39, 5.86, 27.16], [-1.73, 12.51, 27.05], [-0.15, 8.65, 28.27], [-3.32, 9.69, 28.26], [4.04, 6.32, 28.85], [2.68, 4.89, 30.2], [-0.63, 11.35, 30.08], [-0.84, 7.69, 6.84], [2.4, 8.3, 6.6], [1.26, 9.9, 7.91], [-4.38, 5.76, 8.73], [-1.11, 4.9, 8.69], [0.54, 8.72, 9.85], [3.79, 9.64, 9.87], [-1.7, 6.29, 10.55], [-3.26, 4.92, 11.77], [0.0, 11.35, 11.85], [-5.04, 7.56, 12.87], [4.65, 8.71, 12.95], [3.11, 10.12, 14.14], [-2.39, 5.9, 14.82], [0.87, 12.5, 14.91], [2.43, 8.71, 15.96], [-0.74, 2.11, 16.04], [0.19, 13.91, 16.72], [-1.34, 4.92, 17.91], [1.92, 11.35, 17.99], [-3.13, 7.56, 19.01], [0.13, 8.71, 19.09], [-1.41, 2.54, 20.28], [-0.48, 5.9, 20.96], [-3.65, 4.92, 21.05], [4.35, 8.71, 22.1], [1.18, 9.69, 22.18], [-4.33, 6.33, 22.87], [0.57, 12.5, 24.05], [-2.6, 3.77, 24.13], [-1.22, 7.56, 25.16], [2.03, 8.71, 25.26], [0.49, 10.1, 26.46], [-4.99, 5.91, 27.13], [-1.76, 4.92, 27.19], [-0.13, 1.09, 28.31], [3.13, 9.72, 28.31], [-2.41, 6.16, 29.11], [2.38, 12.4, 30.17], [-0.42, 3.48, 30.7], [-0.29, 11.99, 49.36], [3.99, 9.44, 48.57], [4.0, 7.51, 48.28], [4.0, 5.56, 47.89], [-0.29, 2.82, 46.96], [-0.29, 13.45, 45.7], [-2.44, 3.17, 45.02], [4.0, 8.86, 44.44], [4.0, 7.02, 43.74], [-0.3, 4.2, 43.24], [-0.29, 14.67, 41.83], [-2.44, 4.26, 41.33], [4.0, 10.01, 40.63], [4.0, 8.18, 39.93], [3.99, 5.35, 39.43], [-0.29, 0.66, 38.02], [-0.3, 12.99, 37.52], [-2.44, 3.58, 36.82], [3.97, 9.27, 36.25], [3.97, 6.5, 35.68], [-0.28, 1.88, 34.4], [-0.27, 14.28, 33.61], [-2.37, 4.79, 33.06], [-2.2, 2.86, 32.64], [3.99, 7.72, 32.09], [-2.44, 4.41, 49.36], [-4.58, 9.44, 48.57], [-4.58, 7.51, 48.28], [-4.58, 5.56, 47.89], [-2.44, 10.39, 46.96], [-2.44, 5.87, 45.7], [1.84, 3.17, 45.02], [-4.58, 8.86, 44.44], [-4.58, 7.02, 43.74], [-2.44, 11.77, 43.24], [-2.44, 7.09, 41.83], [1.85, 4.26, 41.33], [1.85, 2.43, 40.63], [-4.58, 8.18, 39.93], [1.85, 12.92, 39.43], [-2.44, 8.24, 38.02], [-2.44, 5.41, 37.52], [1.85, 3.58, 36.82], [-4.53, 9.27, 36.23], [-4.54, 6.52, 35.63], [-2.47, 9.54, 34.2], [-2.44, 6.75, 33.47], [1.72, 4.81, 33.14], [1.56, 2.94, 32.53], [-4.65, 7.77, 31.92], [1.85, 4.41, 49.36], [-0.29, 9.44, 48.57], [-0.29, 7.51, 48.28], [-0.29, 5.56, 47.89], [1.85, 10.39, 46.96], [1.85, 5.87, 45.7], [-0.3, 10.75, 45.02], [-0.29, 8.86, 44.44], [-0.29, 7.02, 43.74], [1.85, 11.77, 43.24], [1.85, 7.09, 41.83], [-0.3, 11.84, 41.33], [-0.29, 10.01, 40.63], [-0.29, 8.18, 39.93], [-0.3, 5.35, 39.43], [1.85, 8.24, 38.02], [1.85, 5.41, 37.52], [-0.29, 11.16, 36.82], [-0.3, 9.29, 36.19], [-0.32, 6.54, 35.62], [1.88, 9.56, 34.26], [1.84, 6.74, 33.66], [-0.27, 12.37, 33.13], [-0.29, 10.48, 32.54], [-0.2, 7.75, 31.89]], "largest_force_eV_per_A": 0.042}, "notes_on_the_results": {"warnings": ["In the slab of Rb₂HgO₂, the elements' potentials have shifted from the bulk's by amounts that differ by 0.25 eV, and their mean places its edges."]}, "run_times": ["structure search with the learned potential PET-MAD and D3 (155 atoms): 301 s on 16 vCPUs (AMD EPYC).", "r²SCAN+rVV10 potentials and edges of a bulk crystal in our DFT code, 2 runs (5 to 10 atoms): 5 to 14 s each on 16 vCPUs (AMD EPYC).", "HSE06 band edges of a bulk crystal in our DFT code, 2 runs (5 to 10 atoms): 8 to 18 s each on 16 vCPUs (AMD EPYC).", "r²SCAN+rVV10 relaxation of a slab in our DFT code, 3 runs (75 to 155 atoms): 56 to 296 s each on 16 vCPUs (AMD EPYC).", "r²SCAN+rVV10 single point of a slab in our DFT code, 3 runs (75 to 155 atoms): 23 to 141 s each on 16 vCPUs (AMD EPYC)."]}